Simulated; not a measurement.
{"formula": "TaNbSe4", "space_group": "P-6m2", "property": "a calculation that gave no result", "of": {"calculation": "a fit to the energies of spin orders", "settings": {"transition": "Néel"}}, "method": {"name": "a fit to the energies of spin orders, for the crystal as relaxed in r²SCAN+rVV10", "program": "The DFT code for the ground state"}, "notes": ["The remaining notes are on the crystal's structure and ground state.", "r²SCAN+rVV10 can choose the wrong magnetic order, or give one to a crystal that really has none."], "caution": "The crystal's structure or ground state is in some doubt; see the notes after the results.", "structure": {"cell": {"a": 3.461, "c": 12.892}, "sites": [["Ta", "1a", 0, 0, 0], ["Nb", "1b", 0, 0, 0.5], ["Se", "2h", "1/3", "2/3", 0.129], ["Se", "2i", "2/3", "1/3", 0.3704]], "relaxed_in": "r²SCAN+rVV10", "starting_structure": "a guess, made by putting other elements into another crystal's structure, and relaxing or resizing it with learned potentials"}, "ground_state": {"method": "r²SCAN+rVV10", "program": "dft", "energy_above_hull_meV_per_atom": 0, "magnetic_order": "antiferromagnetic"}, "notes_on_the_results": {"notes": ["Like atoms have unlike moments in this crystal, so its orders don't differ by their spins' directions alone.", "The remaining notes are on the crystal's structure and ground state.", "In its magnetic order, a distortion shifts atoms by up to 0.01 Å, which is averaged out in the structure that is given.", "Calculated moments can open a gap as narrow as this crystal's in one that is really a metal, as r²SCAN's do in TaSe₂, though a real gap may also be wider."]}}